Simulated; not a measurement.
{"material": "Fm-3m Ni(111) on Fm-3m GeTe(111)", "family": "metals on semiconductors and insulators", "design": {"substrate": "GeTe Fm-3m", "film": "Ni", "fit": 1}, "method": "One abrupt interface between two stoichiometric slabs in vacuum, at 0 K, with the film strained to the substrate. Each crystal was relaxed beforehand in r²SCAN+rVV10 in VASP. The learned potential PET-MAD ranked its faces and endings, and with D3 chose the arrangement, and but for a ferromagnet set the film's thinning and inner displacements and each slab's far face, which DFT holds as they are. r²SCAN+rVV10 in our DFT code (PAW, 480 eV, dipole correction) relaxed up to 6 Å on each side of the interface, and the same atoms of each slab alone, for up to three pairs of endings. The values are those of the pair with the highest work of separation less what its two cuts cost in the potential. Band edges are those of the unstrained bulk crystals in HSE06, plus any spin–orbit shift from r²SCAN in VASP, lined up by the atoms' potentials in each slab's middle, and followed to the interface along any field there.", "check_against_measurements": {"summary": "The barriers were compared with published measurements on 249 pairs, whatever face was measured and with a pair's two barriers related by its measured gap, and were 0.45 eV off for electrons and 0.53 for holes (root mean square), with the largest misses on wide gaps. Their differences between two substrates under one metal beat predicting none, though for electrons only narrowly without the gaps of over 5 eV, but those between two metals on one substrate didn't: they were 0.44 eV off against 0.38, though 70% of those measured at 0.2 eV or more had the right sign. The works were compared with those of 62 pairs, mostly from liquid drops on ceramics or glass and then raised by 28% (the median by which the solid metals' calculated surface energies exceed their liquids' measured surface tensions), and were 0.76 J/m² too high on average, most of all on nitrides, SiC and diamond, and their differences were worse than predicting none (1.04 against 0.54 J/m²). The dipole is unchecked. Where two metals' barriers were calculated to differ by 0.65 eV or more, the measured difference was typically a third of that, so a ranking of metals is the calculation's, and may not hold in real contacts. The 25 electron barriers that were calculated at 0.6 eV or less, with 1.5 eV or more for holes, were 0.5 eV too low on average. About a fifth of the library was added after this comparison: most of its magnets, ordered alloys and semimetals, every crystal of over 24 atoms, and those with Pr, Nd or a noble gas. Eleven electron barriers with those metals, seven of them Cr's, were then 0.77 eV off, or 0.43 without Cr on BN, which was 2.2 eV too low. Three more were stopped unfinished.", "properties": {"electron barrier": {"bar": "missed, with an error in a change of substrate of 0.63 eV, against a bar of 0.40 and 1.31 for predicting no change", "least_change_taken_as_resolved": "0.65 eV"}, "hole barrier": {"bar": "missed, with an error in a change of substrate of 0.80 eV, against a bar of 0.40 and 1.71 for predicting no change", "least_change_taken_as_resolved": "0.8 eV"}}, "failed": {"a barrier's change between two metals on one substrate": "an error of 0.44 eV, against a bar of 0.40 and 0.38 for predicting no change", "work of separation": "an error in a change of 1.04 J/m², against a bar of 0.45 and 0.54 for predicting no change"}}, "known_limit": "Against measurements of liquid metals on crystals with a gap, this method's works of separation did worse than predicting no change. They are those of ideal, clean faces, and can be many times the measured ones, above all on diamond, SiC and nitrides. Our DFT code often warns that a k-mesh, which is shifted off Γ, lacks the crystal's symmetry. For 107 bulk crystals with that warning, the HSE06 gaps were within 0.1 eV of VASP's. Its effect on the slabs is untested.", "warnings": ["GeTe's bare levels, and so the dipole, are those of its partly filled plane, and may be far from a real surface's.", "Spin–orbit coupling may close or invert GeTe's gap, which these edges don't allow for, so they may be out by a few tenths of an eV.", "Nothing tests whether the two crystals would react, or whether this interface could be grown. Other faces, endings or oxygen contents can give very different values."], "caution": "Some of these results are doubtful; see the notes after them.", "substrate": {"formula": "GeTe", "space_group": "Fm-3m", "lattice_lengths_A": [5.945, 5.945, 5.945], "face": "(111)", "cells_in_the_ending": 2, "outer_planes_before_relaxing": "Ge, Te₂ at 1.7 Å", "hse06_gap_eV": 0.28, "spin_orbit_coupling_included": true, "bare_ionisation_energy_eV": 4.45, "bare_electron_affinity_eV": 4.17}, "film": {"formula": "Ni", "space_group": "Fm-3m", "lattice_lengths_A": [3.469, 3.469, 3.469], "face": "(111)", "cells_in_the_ending": 1, "outer_planes_before_relaxing": "Ni, Ni at 2.0 Å", "bare_work_function_eV": 5.04}, "fit": "6 cells of Ni(111) on 2 of GeTe(111), with [1-21] along [10-1], in 30.6 Å² and 64 atoms; the film is strained by −1.1% and −1.1% in the plane and +1.2% along its normal", "values": {"electron_barrier_eV": 0.13, "hole_barrier_eV": 0.15, "work_of_separation_J_per_m2": 1.69, "shortest_distance_across_A": 2.33, "interface_dipole_eV": 0.73}, "standard_errors": {"electron_barrier_eV": 0.2, "hole_barrier_eV": 0.2}, "definitions": {"electron_barrier_eV": "The substrate's conduction edge less the Fermi level.", "hole_barrier_eV": "The Fermi level less the substrate's valence edge.", "work_of_separation_J_per_m2": "The energy to part the interface into two relaxed slabs, with the film still strained.", "shortest_distance_across_A": "The shortest distance between an atom of the substrate and one of the film.", "interface_dipole_eV": "How far joining raises the film's levels against the substrate's, from where a common vacuum level puts them.", "standard_errors": "Rough allowances for tied endings, a field in a slab or charge in r²SCAN's bands. They aren't statistical, and leave out the method's own error."}, "search": ["the learned potential PET-MAD, with D3's dispersion, relaxed 32 placings, and has a work of separation of 2.25 J/m² for this one", "GeTe(111) is made neutral by a partly filled outer plane, and ends, before relaxing and in 2 cells of its face, in Ge, Te₂ at 1.7 Å", "in the search, ferromagnetic Ni kept its bulk's structure throughout"], "other_endings": [], "bonding": "shortest distance across 2.33 Å (Ni–Ge, the film's atom first); contacts within 1.17 times their covalent radii and 0.7 Å of both atoms' shortest: Ni–Ge 9.8 per nm² at 2.33–2.46 Å, Ni–Te 16.3 per nm² at 2.49–2.74 Å", "structure": {"cell_A": [[4.204, 0.0, 0.0], [0.0, 7.281, 0.0], [0.0, 0.0, 48.0]], "symbols": "Ge Te Te Ge Ge Te Te Ge Ge Te Te Ge Ge Te Te Ge Ge Te Te Ge Ge Te Te Ge Ge Te Te Ge Ni Ni Ni Ni Ni Ni Ni Ni Ni Ni Ni Ni Ni Ni Ni Ni Ni Ni Ni Ni Ni Ni Ni Ni Ni Ni Ni Ni Ni Ni Ni Ni Ni Ni Ni Ni", "substrate_atoms": 28, "positions_from_the_learned_potential_A": [[2.12, 6.06, 6.64], [0.01, 4.82, 8.01], [2.11, 1.15, 8.03], [0.01, 0.04, 9.57], [2.11, 3.71, 10.08], [2.1, 6.01, 11.64], [0.0, 2.41, 11.55], [2.1, 1.21, 13.32], [4.2, 4.85, 13.32], [0.0, 7.28, 15.03], [2.1, 3.64, 15.03], [0.0, 2.43, 16.75], [2.1, 6.07, 16.75], [2.1, 1.21, 18.46], [4.2, 4.85, 18.46], [2.1, 3.64, 20.18], [0.0, 7.28, 20.18], [0.0, 2.43, 21.9], [2.1, 6.07, 21.9], [0.0, 4.85, 23.61], [2.1, 1.21, 23.61], [2.1, 3.64, 25.35], [0.04, 7.26, 25.36], [2.11, 6.05, 26.8], [3.74, 2.72, 27.44], [0.14, 5.22, 28.97], [2.01, 0.55, 29.17], [2.07, 3.25, 29.36], [4.06, 1.92, 41.36], [0.55, 0.71, 39.33], [3.36, 0.71, 37.31], [4.06, 1.92, 35.28], [0.55, 0.71, 33.25], [3.36, 0.71, 31.23], [4.06, 4.35, 41.36], [0.55, 3.14, 39.33], [3.36, 3.14, 37.31], [4.06, 4.35, 35.28], [0.55, 3.14, 33.25], [3.36, 3.14, 31.23], [1.96, 3.14, 41.36], [2.66, 1.92, 39.33], [1.25, 1.92, 37.31], [1.96, 3.14, 35.28], [2.66, 1.92, 33.25], [1.25, 1.92, 31.23], [4.06, 6.78, 41.36], [0.55, 5.56, 39.33], [3.36, 5.56, 37.31], [4.06, 6.78, 35.28], [0.55, 5.56, 33.25], [3.36, 5.56, 31.23], [1.96, 5.56, 41.36], [2.66, 4.35, 39.33], [1.25, 4.35, 37.31], [1.96, 5.56, 35.28], [2.66, 4.35, 33.25], [1.25, 4.35, 31.23], [1.96, 0.71, 41.36], [2.66, 6.78, 39.33], [1.25, 6.78, 37.31], [1.96, 0.71, 35.28], [2.66, 6.78, 33.25], [1.25, 6.78, 31.23]], "relaxed_positions_A": [[2.12, 6.06, 6.64], [0.01, 4.82, 8.01], [2.11, 1.15, 8.03], [0.01, 0.04, 9.57], [2.11, 3.71, 10.08], [2.1, 6.01, 11.64], [0.0, 2.41, 11.55], [2.1, 1.21, 13.32], [4.2, 4.85, 13.32], [0.0, 7.28, 15.03], [2.1, 3.64, 15.03], [0.0, 2.43, 16.75], [2.1, 6.07, 16.75], [2.1, 1.21, 18.46], [4.2, 4.85, 18.46], [2.1, 3.64, 20.18], [0.0, 7.28, 20.18], [0.0, 2.43, 21.9], [2.1, 6.07, 21.9], [0.0, 4.85, 23.61], [2.1, 1.21, 23.61], [2.12, 3.63, 25.34], [0.06, 7.3, 25.31], [2.12, 6.05, 26.77], [3.73, 2.75, 27.44], [0.16, 5.2, 28.85], [1.98, 0.56, 29.17], [2.12, 3.27, 29.36], [4.06, 1.92, 41.35], [0.56, 0.71, 39.32], [3.36, 0.71, 37.29], [4.06, 1.92, 35.28], [0.55, 0.71, 33.27], [3.37, 0.71, 31.27], [4.06, 4.35, 41.35], [0.56, 3.14, 39.32], [3.36, 3.14, 37.29], [4.06, 4.35, 35.28], [0.56, 3.13, 33.27], [3.35, 3.13, 31.33], [1.96, 3.14, 41.35], [2.66, 1.92, 39.32], [1.26, 1.92, 37.29], [1.96, 3.14, 35.29], [2.65, 1.92, 33.3], [1.23, 1.92, 31.22], [4.06, 6.78, 41.35], [0.56, 5.56, 39.32], [3.36, 5.56, 37.29], [4.06, 6.78, 35.28], [0.55, 5.56, 33.27], [3.35, 5.55, 31.23], [1.96, 5.56, 41.35], [2.66, 4.35, 39.32], [1.26, 4.35, 37.29], [1.95, 5.56, 35.28], [2.64, 4.36, 33.28], [1.22, 4.36, 31.23], [1.96, 0.71, 41.35], [2.66, 6.78, 39.32], [1.26, 6.78, 37.29], [1.96, 0.71, 35.28], [2.66, 6.77, 33.27], [1.24, 6.76, 31.28]], "largest_force_eV_per_A": 0.044}, "notes_on_the_results": {"warnings": ["The Fermi level has reached r²SCAN's own valence band, whose carriers hold it back, so the barriers are less sure. The edges are read just behind the relaxed atoms."]}, "run_times": ["structure search with the learned potential PET-MAD and D3 (64 atoms): 106 s on 16 vCPUs (AMD EPYC).", "r²SCAN+rVV10 potentials and edges of a bulk crystal in our DFT code (2 atoms): 3 s on 16 vCPUs (AMD EPYC).", "HSE06 band edges of a bulk crystal in our DFT code (2 atoms): 5 s on 16 vCPUs (AMD EPYC).", "r²SCAN+rVV10 relaxation of a slab in our DFT code, 3 runs (28 to 64 atoms): 52 to 297 s each on 16 vCPUs (AMD EPYC, Intel Xeon).", "r²SCAN+rVV10 single point of a slab in our DFT code (64 atoms): 464 s on 60 vCPUs (AMD EPYC).", "r²SCAN+rVV10 single point of a slab in our DFT code, 2 runs (28 to 36 atoms): 40 to 169 s each on 16 vCPUs (AMD EPYC, Intel Xeon)."]}